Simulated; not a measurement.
{"reaction": "Ru(chd)(CO)3 + CH3 → Ru(cyclo[CH2CHCHCHCHCH])(CO)3 + CH4", "what": "Abstraction in the gas: CH3 takes H from C.", "abbreviations": {"chd": "1,3-cyclohexadiene, C6H8"}, "about": "One reaction of two uncharged molecules in the gas. The first is a precursor for atomic layer or chemical vapour deposition, a fragment of one or the product of its earlier exchanges, and the other a co-reactant, etchant, by-product or radical that it may meet. Such reactions run where doses overlap, and are only analogues of those on a surface. The reaction was listed by rule, so the same pair may react faster in another way, and its molecules may never have been made. Each is taken as a monomer, though some, such as BH3 and many of Al's, dimerise. Formulas show which atoms are joined, and no multiple bonds.", "method": {"program": "PySCF 2.15.1, in Gaussian basis sets with density fitting. Elements beyond Kr have scalar-relativistic core potentials, and lighter ones no relativity.", "search": "The learned potential OrbMol-v2 searched each molecule's shapes, conformers and spins. It sought the path from random guesses with the bonds half made, and by drawing the free molecules together, and followed each saddle down on both sides. Isomers of one complex are taken to interconvert freely.", "structures": "The lowest few forms of each molecule and the lowest path's saddles were relaxed in ωB97X-D3(BJ), in def2-TZVP with def2-SVP on C and H. So were that path's intermediates, and the reactants' complex and the deepest one where the potential binds them by over 34 kJ/mol, in one whole spin. That functional also gave the harmonic vibrations (by finite differences), the dipoles, the Mayer bond orders and the Hirshfeld charges, whose free atoms are spherical, spin-restricted Hartree–Fock ones.", "energies": "Single points on those structures in def2-TZVPD, with no counterpoise correction. ωB97M-V is the main method, and each molecule has the spin that is lowest in it. Open shells are unrestricted, and so is a singlet saddle, pair's complex or molecule with a partly filled d shell, where ωB97X-D3(BJ) finds that lower. Those states were tested for stability only in that functional, from which the others start. The d⁰ molecules of Cr, Ru and Os were tested too, unless a doubt says otherwise, but are taken as open shells only where all four functionals prefer that by 8 kJ/mol or more, since exact exchange favours it. Other singlet molecules are restricted and untested. r²SCAN has no exact exchange, and usually puts barriers too low. Spin–orbit coupling is left out, but for the levels of free O, OH and halogen atoms, which are from separate first-order PBE0 runs in our DFT code.", "thermal_terms": "Ideal gases at 1 bar, of rigid rotors with unscaled harmonic vibrations, each in one conformer. The entropy of modes under about 100 cm⁻¹ is damped by Grimme's formula. All the methods share these terms.", "rates": "Transition-state theory from the free reactants over each saddle, with Eckart's tunnelling. That is in series with their meeting, as hard spheres 5 Å across, and with the products' parting, by detailed balance with such a meeting (or for a single product, with its falling apart at kT/h). They're forward rates, in the limit of high pressure, with any complex in a steady state. An error of 10 kJ/mol changes one eightfold at 300 °C. The shared entropies' error can be tenfold too, and isn't in the spread."}, "known_errors": ["Against measurements on small molecules, ωB97M-V missed three of our five marks. Its reaction enthalpies are off by 7 kJ/mol on average (8%) in 27 cases with no transition metal, which passed, and by 20 (24%) in 14 with one, which missed. Its 16 rates of abstraction are off threefold on average, which passed. Its 12 other rates are off twentyfold, and their changes between like cases by 106%, which missed. The worst are its only two of transition metals: Ti(NMe2)4 with NH3 is ten million times too slow, for no known reason, and Fe(CO)4 with H2, which changes spin, 20,000 times too fast. Its 20 activation energies are off by 7 kJ/mol (42%), which missed. In that order CCSD(T), which lacks that Ti case, is off by 6%, 16%, elevenfold, eightfold and 21%. Four more cases have no calculated rate. Nearly all the rates are of silanes and germanes, and none is of Mo, W, Ru, Rh or Ir, nor of an exchange between centres, a silylation, an addition to an oxo or a transfer of O.", "In 47 random cases with a rate, most of them small, a separate search from other random starts gave one over ten times higher in 1 (2%), by 300,000 times, and over ten times lower in 2.", "DFT refines only the potential's lowest saddle for a stage, unless that fails. "], "molecules": {"Ru(chd)(CO)3": {"spin": "singlet", "reacting_bonds": ["C–H 1.10 Å, order 0.94"], "charges_e": ["Ru +0.28", "C -0.08"], "dipole_D": 2.26, "symmetry_number": 1}, "CH3": {"spin": "doublet", "dipole_D": 0.0, "symmetry_number": 6}, "Ru(cyclo[CH2CHCHCHCHCH])(CO)3": {"spin": "doublet", "charges_e": ["Ru +0.27"], "dipole_D": 2.91, "symmetry_number": 1}, "CH4": {"spin": "singlet", "reacting_bonds": ["C–H 1.10 Å, order 1.00"], "dipole_D": 0.0, "symmetry_number": 12}}, "reaction_enthalpy_at_298_K_kJ_mol": {"ωB97M-V": -73.7, "PW6B95-D3(BJ)": -84.3, "PBE0-D3(BJ)": -73.6, "r²SCAN-D4": -74.8, "range": "10.7 kJ/mol, 14% of their mean size", "signs": "agree"}, "of_which_zero_point_kJ_mol": 2.5, "reaction_entropy_at_298_K_J_mol_K": 12.5, "ωB97M-V_reaction_free_energy_at_1_bar_kJ_mol": {"100 °C": -78.2, "200 °C": -79.2, "300 °C": -80.0, "400 °C": -80.8}, "paths": [{"whole_spin": "doublet", "tries": 176, "path": "The lowest found. A lower one may exist.", "stages": [{"saddle_between": "the reactants' complex and the products' complex, by descents on the potential, whose saddle is like this one", "imaginary_mode_cm-1": "1524i", "enthalpy_over_the_free_reactants_at_298_K_kJ_mol": {"ωB97M-V": 33.5, "PW6B95-D3(BJ)": 22.3, "PBE0-D3(BJ)": 17.1, "r²SCAN-D4": 15.2, "range": "18.3 kJ/mol, 83% of their mean size", "signs": "agree"}, "of_which_zero_point_kJ_mol": -3.9, "entropy_at_298_K_J_mol_K": -128.0, "parting": ["C–H 1.27 Å, order 0.57"], "forming": ["C–H 1.44 Å, order 0.47"], "charge_on_the_first_reactants_atoms_e": 0.03, "spin_on_them": 0.45, "structure_Å": "Ru 0.00 0.00 0.00; C -0.19 -0.41 2.12; H 0.67 -0.31 2.80; C -1.00 0.70 1.79; H -0.81 1.69 2.20; C -2.00 0.43 0.79; H -2.55 1.30 0.41; C -2.80 -0.83 0.89; H -3.59 -0.68 1.87; H -3.47 -0.98 0.03; C -1.93 -2.05 1.20; H -1.99 -2.79 0.39; H -2.28 -2.56 2.12; C -0.48 -1.62 1.38; H 0.24 -2.44 1.51; C 0.24 1.75 -0.78; O 0.34 2.79 -1.23; C 1.87 -0.44 -0.12; O 2.97 -0.73 -0.17; C -0.61 -0.93 -1.56; O -1.03 -1.52 -2.44; C -4.38 -0.54 3.07; H -3.62 -0.50 3.87; H -4.91 0.41 2.93; H -5.02 -1.42 3.10"}], "lowest_complexes_found": [{"what": "the reactants' complex", "enthalpy_over_the_free_reactants_at_298_K_kJ_mol": {"ωB97M-V": -3.0, "PW6B95-D3(BJ)": -4.0, "PBE0-D3(BJ)": -3.0, "r²SCAN-D4": -2.6, "range": "1.4 kJ/mol, of values near zero", "signs": "agree"}, "entropy_at_298_K_J_mol_K": -93.9, "parting": ["C–H 1.10 Å, order 0.94"], "forming": ["C–H 3.64 Å, order 0.00"], "charge_on_the_first_reactants_atoms_e": -0.01, "spin_on_them": 0.04}]}], "rates": {"°C": [100, 200, 300, 400], "log10_rate_constant_cm3_per_molecule_and_s": {"ωB97M-V": [-17.2, -16.4, -15.8, -15.4], "PW6B95-D3(BJ)": [-15.7, -15.2, -14.8, -14.5], "PBE0-D3(BJ)": [-15.0, -14.6, -14.3, -14.1], "r²SCAN-D4": [-14.8, -14.4, -14.2, -13.9], "range": [2.4, 2.0, 1.6, 1.5]}, "ωB97M-V_log10_chance_per_collision": [-8.0, -7.2, -6.7, -6.2], "ωB97M-V_limited_at_300_°C_by": "a saddle", "ωB97M-V_tunnelling_factor_at_the_highest_saddle": [5.1, 2.6, 1.9, 1.6]}, "run_times": ["search over shapes, conformers and spins, with the learned potential OrbMol-v2, 4 runs (4 to 21 atoms): 9 to 137 s each on 4 vCPUs (AMD EPYC, Intel Xeon).", "ωB97X-D3(BJ) relaxations and vibrations, and single points in four functionals, in PySCF, 2 runs (20 to 21 atoms): 2,688 to 5,405 s each on 16 vCPUs (AMD EPYC).", "ωB97X-D3(BJ) relaxations and vibrations, and single points in four functionals, in PySCF, 2 runs (4 to 5 atoms): 15 to 17 s each on 4 vCPUs (AMD EPYC).", "search for a reaction's path, with the learned potential OrbMol-v2, 2 runs (25 atoms): 908 to 1,031 s each on 16 vCPUs (AMD EPYC).", "ωB97X-D3(BJ) saddle search and vibrations, and single points in four functionals, in PySCF (25 atoms): 4,669 s on 16 vCPUs (AMD EPYC).", "ωB97X-D3(BJ) relaxation of a complex, its vibrations, and single points in four functionals, in PySCF (25 atoms): 7,749 s on 16 vCPUs (Intel Xeon)."]}